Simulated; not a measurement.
{"property": "wetting of a surface by a metal: the energies of its first pseudomorphic layers", "metal": "W", "substrate": "bare cubic TaN(100)", "series": ["Whole layers on bare cubic TaN(100), by the metal", "Whole layers of W, by the substrate"], "slab": "The slab was cut from the bulk crystal, with 3 atomic layers. The lowest is held at the bulk's places. Its cell has 6 atoms. Real cubic TaN has vacancies. A wider cell of this perfect, thin slab distorts, and gains about 0.17 eV for each top Ta, which this cell can't. It's soft, so the methods can differ widely on it. ", "method": "Plane-wave PAW DFT, with a dipole correction, a 15×15 k-mesh and 0.15 eV of Gaussian smearing, from which the energies are extrapolated to none. r²SCAN+rVV10 (cutoff 510 eV) chose the structures. PBEsol (510 eV), rev-vdW-DF2 (510 eV) and RPBE (510 eV) relaxed those again wherever they give a value, with no wider search. All are on r²SCAN+rVV10's lattice. In the DFT code each final energy had a search for lower electronic states with collinear spins, which doesn't try every magnetic order. There is no spin–orbit, zero-point or thermal term, and no vibrations were calculated. The free atom is in each method's lowest state, which needn't be the real atom's.", "search": "Each layer has one atom in the face's smallest cell. It was relaxed from several symmetric places on each of the lowest stacks so far. Each method then relaxed the best again from a shifted start with no symmetry, while the other places may be saddles. Each unslid stack that led in a method was also begun with the slab's free planes slid, with and without the buckling that goes with that, and the other methods also began from the lowest unslid stack. The face's smallest cell allows nothing with a longer period, such as a slightly denser or looser layer, a dislocation, a ripple, or an alloy or antiferromagnetic order within a layer, any of which could lie lower. The clean face is unreconstructed too, which favours wetting where the real one reconstructs.", "definitions": "A layer's energy is the best stack's with it less the best without it, for each atom, over the unstrained bulk metal. If the first is negative, a whole layer is lower than large islands on this bare surface, so the metal wets it in equilibrium. If it's positive, this pseudomorphic layer alone doesn't wet.", "known_errors": "This method missed our own mark against measurements. In r²SCAN+rVV10 the first layer's sign gave the observed growth in 29 of 35 pairs, and wrongly said 'wets' in 1 and 'does not wet' in 5, while guessing that metals alone are wetted gets 29. Most of the latter misses are cobalt's. Real growth needn't be in equilibrium, and no nitride or carbide was among those pairs. On twelve of their own faces, metals' layers, which should be zero, were within 0.04 eV of it (about 1% of their cohesive energies). The smallest cell can hold a layer that isn't stable. ", "doubts": ["Some of these results are doubtful; see the notes after them."], "layers'_energies_over_the_bulk_metal_eV": {"layer 1": {"r²SCAN+rVV10": 1.79, "PBEsol": 1.81, "rev-vdW-DF2": 1.71, "RPBE": 1.8}, "layer 2": {"r²SCAN+rVV10": -0.49, "PBEsol": -0.35, "rev-vdW-DF2": -0.43, "RPBE": -0.54}, "layer 3": {"r²SCAN+rVV10": 0.21, "PBEsol": 0.11, "rev-vdW-DF2": 0.2, "RPBE": 0.26}}, "agreement_on_the_sign": {"layer 1": "all 4 methods agree", "layer 2": "all 4 methods agree", "layer 3": "all 4 methods agree"}, "first_layer's_change_of_the_surface_energy_J_per_m2": {"r²SCAN+rVV10": 2.99, "PBEsol": 3.01, "rev-vdW-DF2": 2.85, "RPBE": 3.0}, "first_layer's_binding_against_free_atoms_eV": {"r²SCAN+rVV10": 6.56, "PBEsol": 7.33, "rev-vdW-DF2": 7.02, "RPBE": 5.86}, "free_atom's_unpaired_electrons": {"r²SCAN+rVV10": 6.0, "PBEsol": 6.0, "rev-vdW-DF2": 6.0, "RPBE": 6.0}, "bulk_metal_cohesive_energy_eV": {"r²SCAN+rVV10": 8.35, "PBEsol": 9.14, "rev-vdW-DF2": 8.73, "RPBE": 7.66}, "in_r²SCAN+rVV10": {"surface_cell_ang": [[3.102, 0.0], [0.0, 3.102]], "bulk_metal": "bcc, with a = 3.162 Å", "principal_strains_of_the_layers_percent": {"against its own bcc (100)": [-1.9, -1.9]}, "clean_slab": {"work_function_eV": 3.38}, "with 1 layer": {"neighbours_beneath_from_the_first_layer_up": ["1 N at 2.10 Å"], "bader_charges_from_the_first_layer_up_e": [0.05], "Hirshfeld_moments_from_the_first_layer_up_muB": [0.0], "top_layer's_d_band_centre_within_-10_to_8_eV_of_the_Fermi_level_eV": 0.2, "work_function_eV": 4.53, "atoms_ang": ["Ta 0.000 0.000 2.000", "N 1.551 1.551 2.000", "N 0.377 0.371 4.343", "Ta 1.918 1.910 4.088", "Ta 0.343 0.356 6.641", "N 1.910 1.910 6.315", "W 2.078 1.916 8.409"]}, "with 2 layers": {"neighbours_beneath_from_the_first_layer_up": ["1 N at 2.19 Å, and straight above N at a depth of 2.19 Å", "1 W at 2.61 Å and 3 W at 2.62 Å, and straight above Ta at a depth of 3.30 Å"], "bader_charges_from_the_first_layer_up_e": [0.05, -0.05], "Hirshfeld_moments_from_the_first_layer_up_muB": [-0.05, 0.41], "top_layer's_d_band_centre_within_-10_to_8_eV_of_the_Fermi_level_eV": 0.12, "work_function_eV": 4.22, "atoms_ang": ["Ta 0.000 0.000 2.000", "N 1.551 1.551 2.000", "N 0.411 0.413 4.505", "Ta 1.953 1.955 4.122", "Ta 0.390 0.392 6.719", "N 1.945 1.947 6.405", "W 1.949 1.950 8.598", "W 3.502 3.504 10.024"]}, "with 3 layers": {"neighbours_beneath_from_the_first_layer_up": ["1 N at 2.15 Å, and straight above N at a depth of 2.15 Å", "4 W at 2.71 Å, and straight above Ta at a depth of 3.42 Å", "1 W at 2.65 Å, 3 W at 2.66 Å and 1 W at 3.09 Å, and straight above W at a depth of 3.09 Å"], "bader_charges_from_the_first_layer_up_e": [0.07, 0.1, -0.1], "Hirshfeld_moments_from_the_first_layer_up_muB": [0.08, -0.03, 0.8], "top_layer's_d_band_centre_within_-10_to_8_eV_of_the_Fermi_level_eV": 0.06, "work_function_eV": 4.31, "atoms_ang": ["Ta 0.000 0.000 2.000", "N 1.551 1.551 2.000", "N 0.399 0.398 4.428", "Ta 1.940 1.941 4.100", "Ta 0.386 0.386 6.680", "N 1.942 1.942 6.364", "W 1.947 1.946 8.513", "W 3.496 3.496 10.102", "W 5.045 5.044 11.600"]}}, "notes_on_the_results": {"doubts": ["With the stack of 1, a layer moved from r²SCAN+rVV10's structure by 0.5 Å in PBEsol, 0.5 Å in rev-vdW-DF2 and 0.5 Å in RPBE, so that energy is of another structure, which also affects any that is counted from it.", "With the stack of 2, a layer moved from r²SCAN+rVV10's structure by 0.6 Å in PBEsol, so that energy is of another structure, which also affects any that is counted from it.", "With the stack of 3, a layer moved from r²SCAN+rVV10's structure by 0.6 Å in PBEsol, so that energy is of another structure, which also affects any that is counted from it.", "Under the stack of 1 an atom of the substrate moved by 0.6 Å in r²SCAN+rVV10, so the energy there includes a change of the substrate itself.", "Under the stack of 2 an atom of the substrate moved by 0.7 Å in r²SCAN+rVV10, 0.8 Å in rev-vdW-DF2 and 0.8 Å in RPBE, so the energy there includes a change of the substrate itself.", "Under the stack of 3 an atom of the substrate moved by 0.7 Å in r²SCAN+rVV10, 0.7 Å in rev-vdW-DF2 and 0.8 Å in RPBE, so the energy there includes a change of the substrate itself."]}, "run_times": ["r²SCAN+rVV10 relaxation of a clean slab (6 atoms): 105 s on 16 vCPUs (AMD EPYC).", "r²SCAN+rVV10 relaxation of whole layers, with the search for lower states, in the DFT code, 22 runs (7 to 9 atoms): 120 to 2,552 s each on 8 vCPUs (AMD EPYC, Intel Xeon).", "r²SCAN+rVV10 relaxation of whole layers from a shifted start, with no symmetry, in the DFT code, 7 runs (7 to 9 atoms): 92 to 741 s each on 8 vCPUs (AMD EPYC, Intel Xeon).", "PBEsol relaxation of a clean slab, 2 runs (6 atoms): 7 to 44 s each on 16 vCPUs (AMD EPYC).", "PBEsol relaxation of whole layers, with the search for lower states, in the DFT code, 16 runs (7 to 9 atoms): 51 to 609 s each on 8 vCPUs (AMD EPYC, Intel Xeon).", "PBEsol relaxation of whole layers from a shifted start, with no symmetry, in the DFT code, 5 runs (7 to 9 atoms): 35 to 108 s each on 8 vCPUs (AMD EPYC, Intel Xeon).", "rev-vdW-DF2 relaxation of a clean slab, 2 runs (6 atoms): 9 to 40 s each on 16 vCPUs (AMD EPYC).", "rev-vdW-DF2 relaxation of whole layers, with the search for lower states, in the DFT code, 14 runs (7 to 9 atoms): 55 to 444 s each on 8 vCPUs (AMD EPYC, Intel Xeon).", "rev-vdW-DF2 relaxation of whole layers from a shifted start, with no symmetry, in the DFT code, 5 runs (7 to 9 atoms): 31 to 146 s each on 8 vCPUs (AMD EPYC, Intel Xeon).", "RPBE relaxation of a clean slab, 2 runs (6 atoms): 10 to 50 s each on 16 vCPUs (AMD EPYC).", "RPBE relaxation of whole layers, with the search for lower states, in the DFT code, 14 runs (7 to 9 atoms): 69 to 474 s each on 8 vCPUs (AMD EPYC, Intel Xeon).", "RPBE relaxation of whole layers from a shifted start, with no symmetry, in the DFT code, 5 runs (7 to 9 atoms): 47 to 117 s each on 8 vCPUs (AMD EPYC, Intel Xeon).", "r²SCAN+rVV10 relaxation of whole layers, with the search for lower states, in the DFT code, 2 runs (9 atoms): 458 to 568 s each on 16 vCPUs (AMD EPYC).", "PBEsol relaxation of whole layers from a shifted start, with no symmetry, in the DFT code (9 atoms): 60 s on 16 vCPUs (Intel Xeon).", "rev-vdW-DF2 relaxation of whole layers from a shifted start, with no symmetry, in the DFT code (9 atoms): 69 s on 16 vCPUs (Intel Xeon).", "RPBE relaxation of whole layers from a shifted start, with no symmetry, in the DFT code (9 atoms): 55 s on 16 vCPUs (Intel Xeon).", "r²SCAN+rVV10 single point of a clean slab, with the search for lower states, in the DFT code (6 atoms): 117 s on 16 vCPUs (AMD EPYC).", "r²SCAN+rVV10 states of a free atom in the DFT code (1 atoms): 32 s on 8 vCPUs (AMD EPYC).", "r²SCAN+rVV10 relaxation of a bulk metal in the DFT code (1 atoms): 8 s on 8 vCPUs (AMD EPYC).", "PBEsol single point of a clean slab, with the search for lower states, in the DFT code (6 atoms): 31 s on 16 vCPUs (AMD EPYC).", "PBEsol states of a free atom in the DFT code (1 atoms): 14 s on 8 vCPUs (AMD EPYC).", "PBEsol relaxation of a bulk metal in the DFT code (1 atoms): 8 s on 8 vCPUs (AMD EPYC).", "rev-vdW-DF2 single point of a clean slab, with the search for lower states, in the DFT code (6 atoms): 46 s on 16 vCPUs (AMD EPYC).", "rev-vdW-DF2 states of a free atom in the DFT code (1 atoms): 27 s on 8 vCPUs (AMD EPYC).", "rev-vdW-DF2 relaxation of a bulk metal in the DFT code (1 atoms): 9 s on 8 vCPUs (AMD EPYC).", "RPBE single point of a clean slab, with the search for lower states, in the DFT code (6 atoms): 33 s on 16 vCPUs (AMD EPYC).", "RPBE states of a free atom in the DFT code (1 atoms): 16 s on 8 vCPUs (AMD EPYC).", "RPBE relaxation of a bulk metal in the DFT code (1 atoms): 8 s on 8 vCPUs (AMD EPYC)."]}